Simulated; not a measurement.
{"material": "I4/mcm Fe₂B(101) on Cmcm TlI(010)", "family": "metals on semiconductors and insulators", "design": {"substrate": "TlI", "film": "Fe2B", "fit": 1}, "method": "One abrupt interface between two stoichiometric slabs in vacuum, at 0 K, with the film strained to the substrate. Indices are on the axes of each space group's standard setting. Each crystal was relaxed beforehand in r²SCAN+rVV10 in VASP. The learned potential PET-MAD ranked its faces and endings, and with D3 chose the arrangement, and but for magnetic metals and some other magnets set the film's thinning and inner displacements and each slab's far face, which DFT holds as they are. r²SCAN+rVV10 in our DFT code (PAW, 480 eV, dipole correction) relaxed up to 6 Å on each side of the interface, and the same atoms of each slab alone, for up to three pairs of endings. The values are those of the pair with the highest work of separation less the cost of its two cuts, which is the potential's less what the bare slabs gain in DFT. Band edges are those of the unstrained bulk crystals in HSE06, plus any spin–orbit shift, lined up by the atoms' potentials in each slab's middle, and followed to the interface along any field there. The spin–orbit shifts of TlI are HSE06's own, on that build. They're how far the whole zone's edges move, against the mean potential, when the coupling is turned on.", "check_against_measurements": {"summary": "The barriers were compared with published measurements on 249 pairs, whatever face was measured and with a pair's two barriers related by its measured gap, and were 0.45 eV off for electrons and 0.53 for holes (root mean square), with the largest misses on wide gaps. Their differences between two substrates under one metal beat predicting none, though for electrons only narrowly without the gaps of over 5 eV, but those between two metals on one substrate didn't: they were 0.44 eV off against 0.38, though 70% of those measured at 0.2 eV or more had the right sign. The works were compared with those of 62 pairs, mostly from liquid drops on ceramics or glass and then raised by 28% (the median by which the solid metals' calculated surface energies exceed their liquids' measured surface tensions), and were 0.76 J/m² too high on average, most of all on nitrides, SiC and diamond, and their differences were worse than predicting none (1.04 against 0.54 J/m²). The dipole is unchecked. Where two metals' barriers were calculated to differ by 0.65 eV or more, the measured difference was typically a third of that, so a ranking of metals is the calculation's, and may not hold in real contacts. The 25 electron barriers that were calculated at 0.6 eV or less, with 1.5 eV or more for holes, were 0.5 eV too low on average. About a fifth of the library was added after this comparison: most of its magnets, ordered alloys and semimetals, every crystal of over 24 atoms, and those with Pr, Nd or a noble gas. Eleven electron barriers with those metals, seven of them Cr's, were then 0.77 eV off, or 0.43 without Cr on BN, which was 2.2 eV too low. Three more were stopped unfinished.", "properties": {"electron barrier": {"bar": "missed, with an error in a change of substrate of 0.63 eV, against a bar of 0.40 and 1.31 for predicting no change", "least_change_taken_as_resolved": "0.65 eV"}, "hole barrier": {"bar": "missed, with an error in a change of substrate of 0.80 eV, against a bar of 0.40 and 1.71 for predicting no change", "least_change_taken_as_resolved": "0.8 eV"}}, "failed": {"a barrier's change between two metals on one substrate": "an error of 0.44 eV, against a bar of 0.40 and 0.38 for predicting no change", "work of separation": "an error in a change of 1.04 J/m², against a bar of 0.45 and 0.54 for predicting no change"}}, "known_limit": "Against measurements of liquid metals on crystals with a gap, this method's works of separation did worse than predicting no change. They are those of ideal, clean faces, and can be many times the measured ones, above all on diamond, SiC and nitrides. Our DFT code often warns that a k-mesh, which is shifted off Γ, lacks the crystal's symmetry. For 107 bulk crystals with that warning, the HSE06 gaps were within 0.1 eV of VASP's. Its effect on the slabs is untested.", "warnings": ["Nothing tests how far the two crystals would react in time, or whether this interface could be grown. Other faces, endings or oxygen contents can give very different values."], "caution": "Some of these results are doubtful; see the notes after them.", "substrate": {"formula": "TlI", "space_group": "Cmcm", "lattice_lengths_A": [4.593, 12.852, 5.215], "face": "(010)", "cells_in_the_ending": 1, "outer_planes_before_relaxing": "Tl, I at 0.4 Å", "on_the_relaxed_bare_face": "each element's outermost atom lies at a depth of 0.0 Å for Tl and 0.3 Å for I", "hse06_gap_eV": 2.14, "r2scan_rvv10_gap_without_spin_orbit_coupling_eV": 2.4, "spin_orbit_coupling_included": true, "bare_ionisation_energy_eV": 5.27, "bare_electron_affinity_eV": 3.13}, "film": {"formula": "Fe2B", "space_group": "I4/mcm", "lattice_lengths_A": [5.081, 5.081, 4.226], "face": "(101)", "cells_in_the_ending": 1, "outer_planes_before_relaxing": "FeB, Fe at 0.5 Å, FeB at 1.8 Å, Fe at 2.2 Å", "on_the_relaxed_bare_face": "each element's outermost atom lies at a depth of 0.0 Å for Fe and 0.3 Å for B", "note": "The lattice lengths are the unstrained crystal's, and the bare levels the strained film's.", "bare_work_function_eV": 4.22}, "fit": "4 cells of Fe₂B(101) on 3 of TlI(010), with [010] along [001], in 71.9 Å² and 120 atoms; the film is strained by +4.2% and +2.6% in the plane and −3.8% along its normal", "values": {"electron_barrier_eV": 0.53, "hole_barrier_eV": 1.61, "work_of_separation_J_per_m2": 0.76, "shortest_distance_across_A": 2.72, "interface_dipole_eV": 0.55}, "standard_errors": {}, "definitions": {"electron_barrier_eV": "The substrate's conduction edge less the Fermi level.", "hole_barrier_eV": "The Fermi level less the substrate's valence edge.", "work_of_separation_J_per_m2": "The energy to part the interface into two relaxed slabs, with the film still strained.", "shortest_distance_across_A": "The shortest distance between an atom of the substrate and one of the film.", "interface_dipole_eV": "How far joining raises the film's levels against the substrate's, from where a common vacuum level puts them."}, "search": ["the learned potential PET-MAD, with D3's dispersion, relaxed 32 placings, and has a work of separation of 1.00 J/m² for this one", "TlI ends, before relaxing and in one cell of its face, in Tl, I at 0.4 Å", "Fe₂B ends, before relaxing and in one cell of its face, in FeB, Fe at 0.5 Å, FeB at 1.8 Å, Fe at 2.2 Å", "the potential has no spin, and was given Cr in place of Fe", "in the search, ferromagnetic Fe₂B kept its bulk's structure throughout"], "other_endings": [], "bonding": "shortest distance across 2.72 Å (Fe–I, the film's atom first); contacts within 1.17 times their covalent radii and 0.7 Å of both atoms' shortest: Fe–I 8.4 per nm² at 2.72–3.10 Å, Fe–Tl 5.6 per nm² at 2.73–3.22 Å", "structure": {"cell_A": [[0.0, 5.215, 0.0], [-13.778, 0.0, 0.0], [0.0, 0.0, 43.2]], "symbols": "Tl I I Tl Tl I I Tl Tl I I Tl Tl I I Tl Tl I I Tl Tl I I Tl Tl I I Tl Tl I I Tl Tl I I Tl Fe B Fe Fe B Fe Fe B Fe Fe B Fe Fe B Fe Fe B Fe Fe B Fe Fe B Fe Fe B Fe Fe B Fe Fe B Fe Fe B Fe Fe B Fe Fe B Fe Fe B Fe Fe B Fe Fe B Fe Fe B Fe Fe B Fe Fe B Fe Fe B Fe Fe B Fe Fe B Fe Fe B Fe Fe B Fe Fe B Fe Fe B Fe Fe B Fe", "substrate_atoms": 36, "positions_from_the_learned_potential_A": [[-6.89, 3.9, 7.43], [-4.6, 1.3, 7.78], [-6.88, 3.92, 10.74], [-4.59, 1.31, 11.1], [-4.59, 3.91, 13.84], [-6.89, 1.3, 14.24], [-9.19, 3.91, 17.16], [-6.89, 1.3, 17.56], [-6.79, 3.91, 20.25], [-4.46, 1.3, 20.45], [-4.9, 3.98, 23.43], [-2.93, 1.63, 23.85], [-2.3, 3.9, 7.43], [-0.01, 1.3, 7.78], [-2.29, 3.92, 10.74], [-13.78, 1.31, 11.1], [-0.0, 3.91, 13.84], [-2.3, 1.3, 14.24], [-4.59, 3.91, 17.16], [-2.3, 1.3, 17.56], [-2.09, 3.91, 20.24], [-13.68, 1.28, 20.89], [-0.35, 3.96, 24.08], [-11.02, 1.44, 23.86], [-11.48, 3.9, 7.43], [-9.19, 1.3, 7.78], [-11.47, 3.92, 10.74], [-9.18, 1.31, 11.1], [-9.19, 3.91, 13.84], [-11.48, 1.3, 14.24], [-13.78, 3.91, 17.16], [-11.48, 1.3, 17.56], [-11.51, 3.89, 20.08], [-9.26, 1.27, 20.66], [-8.67, 3.87, 23.83], [-6.82, 1.32, 23.36], [-6.22, 0.31, 35.77], [-4.83, 3.78, 35.51], [-6.89, 2.91, 35.25], [-8.25, 4.66, 34.21], [-3.43, 3.78, 33.95], [-5.49, 4.66, 33.69], [-6.85, 2.91, 32.65], [-8.91, 3.78, 32.39], [-4.08, 2.91, 32.13], [-5.44, 4.66, 31.08], [-7.5, 3.78, 30.83], [-6.11, 2.05, 30.57], [-4.03, 2.91, 29.52], [-6.09, 3.78, 29.26], [-8.15, 2.91, 29.0], [-6.06, 2.05, 27.96], [-4.68, 3.78, 27.7], [-6.74, 4.66, 27.44], [-8.1, 2.91, 26.4], [-3.27, 3.78, 26.14], [-5.33, 2.91, 25.88], [-9.66, 2.91, 35.77], [-8.28, 1.18, 35.51], [-10.34, 0.31, 35.25], [-11.7, 2.05, 34.21], [-6.87, 1.18, 33.95], [-8.93, 2.05, 33.69], [-10.29, 0.31, 32.65], [-12.35, 1.18, 32.39], [-7.52, 0.31, 32.13], [-8.88, 2.05, 31.08], [-10.94, 1.18, 30.83], [-9.56, 4.66, 30.57], [-7.47, 0.31, 29.52], [-9.53, 1.18, 29.26], [-11.59, 0.31, 29.0], [-9.51, 4.66, 27.96], [-8.12, 1.18, 27.7], [-10.19, 2.05, 27.44], [-11.55, 0.31, 26.4], [-6.72, 1.18, 26.14], [-8.78, 0.31, 25.88], [-13.11, 0.31, 35.77], [-11.72, 3.78, 35.51], [-0.0, 2.91, 35.25], [-1.37, 4.66, 34.21], [-10.31, 3.78, 33.95], [-12.37, 4.66, 33.69], [-13.73, 2.91, 32.65], [-2.02, 3.78, 32.39], [-10.97, 2.91, 32.13], [-12.33, 4.66, 31.08], [-0.61, 3.78, 30.83], [-13.0, 2.05, 30.57], [-10.92, 2.91, 29.52], [-12.98, 3.78, 29.26], [-1.26, 2.91, 29.0], [-12.95, 2.05, 27.96], [-11.57, 3.78, 27.7], [-13.63, 4.66, 27.44], [-1.21, 2.91, 26.4], [-10.16, 3.78, 26.14], [-12.22, 2.91, 25.88], [-2.77, 2.91, 35.77], [-1.39, 1.18, 35.51], [-3.45, 0.31, 35.25], [-4.81, 2.05, 34.21], [-13.76, 1.18, 33.95], [-2.04, 2.05, 33.69], [-3.4, 0.31, 32.65], [-5.46, 1.18, 32.39], [-0.63, 0.31, 32.13], [-1.99, 2.05, 31.08], [-4.05, 1.18, 30.83], [-2.67, 4.66, 30.57], [-0.58, 0.31, 29.52], [-2.64, 1.18, 29.26], [-4.7, 0.31, 29.0], [-2.62, 4.66, 27.96], [-1.24, 1.18, 27.7], [-3.3, 2.05, 27.44], [-4.66, 0.31, 26.4], [-13.61, 1.18, 26.14], [-1.89, 0.31, 25.88]], "relaxed_positions_A": [[-6.89, 3.9, 7.43], [-4.6, 1.3, 7.78], [-6.88, 3.92, 10.74], [-4.59, 1.31, 11.1], [-4.59, 3.91, 13.84], [-6.89, 1.3, 14.24], [-9.19, 3.91, 17.16], [-6.89, 1.3, 17.56], [-6.81, 3.91, 20.35], [-4.48, 1.3, 20.41], [-4.86, 3.98, 23.42], [-2.78, 1.57, 23.83], [-2.3, 3.9, 7.43], [-0.01, 1.3, 7.78], [-2.29, 3.92, 10.74], [-13.78, 1.31, 11.1], [0.0, 3.91, 13.84], [-2.3, 1.3, 14.24], [-4.59, 3.91, 17.16], [-2.3, 1.3, 17.56], [-2.14, 3.89, 20.38], [-13.69, 1.28, 20.73], [-0.25, 3.92, 23.91], [-11.13, 1.37, 23.75], [-11.48, 3.9, 7.43], [-9.19, 1.3, 7.78], [-11.47, 3.92, 10.74], [-9.18, 1.31, 11.1], [-9.19, 3.91, 13.84], [-11.48, 1.3, 14.24], [-13.78, 3.91, 17.16], [-11.48, 1.3, 17.56], [-11.44, 3.91, 20.2], [-9.19, 1.33, 20.43], [-8.93, 3.99, 23.48], [-6.89, 1.36, 23.39], [-6.2, 0.32, 35.84], [-4.81, 3.8, 35.58], [-6.87, 2.93, 35.32], [-8.23, 4.67, 34.28], [-3.41, 3.8, 34.02], [-5.47, 4.67, 33.76], [-6.83, 2.93, 32.71], [-8.89, 3.8, 32.45], [-4.06, 2.93, 32.2], [-5.42, 4.67, 31.15], [-7.48, 3.8, 30.89], [-6.09, 2.05, 30.59], [-4.04, 2.92, 29.54], [-6.11, 3.8, 29.3], [-8.14, 2.91, 28.99], [-6.02, 2.08, 27.96], [-4.61, 3.79, 27.66], [-6.7, 4.63, 27.37], [-8.14, 2.92, 26.27], [-3.3, 3.81, 26.32], [-5.32, 2.86, 25.85], [-9.64, 2.93, 35.84], [-8.26, 1.19, 35.58], [-10.32, 0.32, 35.32], [-11.68, 2.06, 34.28], [-6.85, 1.19, 34.02], [-8.91, 2.06, 33.76], [-10.27, 0.32, 32.71], [-12.33, 1.19, 32.45], [-7.5, 0.32, 32.2], [-8.86, 2.06, 31.15], [-10.92, 1.19, 30.89], [-9.53, 4.66, 30.6], [-7.47, 0.32, 29.53], [-9.57, 1.2, 29.31], [-11.58, 0.31, 29.03], [-9.48, 4.69, 27.98], [-8.06, 1.18, 27.6], [-10.16, 2.03, 27.37], [-11.6, 0.31, 26.41], [-6.8, 1.21, 26.22], [-8.79, 0.18, 25.85], [-13.09, 0.32, 35.84], [-11.7, 3.8, 35.58], [0.02, 2.93, 35.32], [-1.35, 4.67, 34.28], [-10.29, 3.8, 34.02], [-12.35, 4.67, 33.76], [-13.71, 2.93, 32.71], [-2.0, 3.8, 32.45], [-10.95, 2.93, 32.2], [-12.31, 4.67, 31.15], [-0.59, 3.8, 30.89], [-12.98, 2.06, 30.61], [-10.9, 2.93, 29.56], [-12.99, 3.82, 29.34], [-1.26, 2.92, 29.02], [-12.92, 2.09, 28.05], [-11.55, 3.8, 27.73], [-13.61, 4.64, 27.47], [-1.2, 2.87, 26.32], [-10.37, 3.83, 26.31], [-12.34, 2.91, 25.93], [-2.75, 2.93, 35.84], [-1.37, 1.19, 35.58], [-3.43, 0.32, 35.32], [-4.79, 2.06, 34.28], [-13.74, 1.19, 34.02], [-2.02, 2.06, 33.76], [-3.38, 0.32, 32.71], [-5.44, 1.19, 32.45], [-0.61, 0.32, 32.2], [-1.97, 2.06, 31.15], [-4.03, 1.19, 30.89], [-2.66, 4.66, 30.6], [-0.59, 0.33, 29.59], [-2.68, 1.21, 29.31], [-4.7, 0.3, 29.0], [-2.57, 4.69, 28.02], [-1.18, 1.2, 27.69], [-3.26, 2.0, 27.36], [-4.66, 0.28, 26.28], [-13.67, 1.2, 26.34], [-1.77, 0.13, 25.92]], "largest_force_eV_per_A": 0.078}, "notes_on_the_results": {"warnings": ["The joined cell has rearranged, moving an atom of Tl in TlI by 2.7 Å, and another search could end elsewhere.", "The comparison with measurements had no search of the whole zone, and took every spin–orbit shift from r²SCAN, so it doesn't test how the edges of TlI are found here."]}, "run_times": ["structure search with the learned potential PET-MAD and D3 (120 atoms): 127 s on 16 vCPUs (Intel Xeon).", "r²SCAN+rVV10 potentials and edges of a bulk crystal in our DFT code (4 atoms): 6 s on 16 vCPUs (AMD EPYC).", "HSE06 band edges of a bulk crystal in our DFT code (4 atoms): 13 s on 16 vCPUs (AMD EPYC).", "r²SCAN+rVV10 relaxation of a slab in our DFT code, 3 runs (36 to 120 atoms): 30 to 2,238 s each on 16 vCPUs (Intel Xeon).", "r²SCAN+rVV10 single point of a slab in our DFT code, 3 runs (36 to 120 atoms): 29 to 463 s each on 16 vCPUs (Intel Xeon).", "HSE06 band edges of TlI, at listed points and over the zone, in our DFT code (4 atoms): 14 s on 16 vCPUs (Intel Xeon).", "HSE06 band edges of TlI over the zone, without and with spin–orbit coupling, each started from r²SCAN, in our DFT code (4 atoms): 87 s on 16 vCPUs (Intel Xeon)."]}